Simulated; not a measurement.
{"material": "amorphous Mg₅₅Si₃₂Al₁₃ oxide", "family": "silicate, aluminate and oxynitride glasses", "design": {"Al": 13, "Mg": 55, "Sr": 0, "La": 0, "Y": 0, "Sc": 0, "Ta": 0, "Ti": 0, "nitrogen": 0}, "nominal_atomic_percent": {"Mg": 23.06, "Si": 13.42, "Al": 5.45, "O": 58.07}, "method": "One small cell of this glass, which a learned potential quenched from the melt. r²SCAN in the DFT code relaxed the atoms without spin, in a cell whose volume the potential had set, and HSE06 was run on the result. A gap lies between a cell's highest filled and lowest empty levels at Γ, so tail and defect states count. The formation energy is from the elements' crystals and O₂ and N₂ molecules, with no correction. The quench is many orders of magnitude faster than any real melt's, and the glass has no hydrogen or pores, so a deposited film may be denser or lighter. This composition may crystallise or unmix when it is really melted.", "check_against_measurements": "None of these values has been checked against measurements.", "atoms_in_the_cell": {"Al": 4, "Mg": 19, "O": 47, "Si": 11}, "shows_crystalline_order": false, "formation_energy_ev_per_atom": -2.943, "r2scan_gap_ev": 3.45, "hse06_gap_ev": 4.492, "relaxation": {"converged": true, "steps": 4, "energy_change_ev": -0.063, "largest_force_left_ev_per_angstrom": 0.06}, "structure_from_the_learned_potential": {"cubic_cell_side_angstrom": 9.952, "positions_angstrom": {"Al": [[4.082, 8.526, 0.894], [2.383, 0.781, 2.445], [6.98, 8.979, 9.673], [9.534, 3.804, 9.5]], "Mg": [[4.295, 0.137, 8.197], [5.042, 5.709, 3.719], [8.316, 1.071, 8.377], [1.508, 5.161, 7.996], [1.485, 6.464, 5.423], [4.41, 4.833, 0.221], [0.455, 8.611, 7.234], [8.03, 1.168, 2.252], [6.749, 9.001, 6.583], [5.315, 0.847, 3.906], [8.958, 4.715, 2.733], [0.254, 9.58, 0.33], [7.223, 3.686, 5.529], [4.088, 7.967, 5.655], [6.612, 6.401, 1.214], [0.161, 8.98, 3.775], [6.464, 6.227, 7.764], [0.704, 3.291, 5.474], [4.114, 1.903, 0.697]], "O": [[3.018, 0.911, 4.116], [7.978, 2.996, 9.164], [8.242, 0.153, 0.31], [6.184, 7.058, 3.034], [1.259, 9.356, 5.437], [3.714, 0.144, 1.496], [9.034, 0.776, 3.978], [5.749, 8.119, 0.595], [0.507, 0.584, 8.491], [6.525, 4.194, 7.282], [8.443, 0.067, 6.583], [1.038, 7.062, 3.454], [7.119, 7.055, 6.181], [4.777, 7.187, 7.351], [3.687, 9.791, 6.383], [5.689, 8.884, 4.851], [3.151, 5.765, 9.015], [2.383, 2.443, 1.759], [3.454, 8.509, 9.181], [3.384, 6.584, 4.314], [1.855, 1.757, 6.487], [6.692, 9.754, 2.719], [0.636, 3.584, 3.563], [9.575, 5.427, 8.834], [0.945, 3.174, 8.56], [1.605, 4.751, 6.183], [6.275, 9.893, 8.326], [6.743, 1.567, 5.152], [7.767, 7.511, 8.942], [5.384, 4.812, 1.927], [5.214, 3.033, 9.474], [0.306, 7.869, 9.394], [8.267, 8.035, 4.118], [2.191, 7.354, 7.142], [3.03, 1.481, 8.89], [3.295, 7.311, 1.799], [9.722, 7.149, 6.073], [6.323, 5.276, 9.507], [8.91, 2.595, 6.014], [8.606, 6.3, 1.183], [5.779, 4.03, 4.261], [5.195, 2.17, 2.406], [0.911, 9.887, 2.126], [0.208, 3.888, 1.161], [8.363, 5.311, 4.568], [2.424, 5.021, 2.25], [7.613, 3.222, 2.406]], "Si": [[8.328, 1.201, 5.369], [6.028, 3.501, 2.729], [2.438, 0.472, 5.585], [6.717, 8.438, 3.619], [8.401, 6.774, 5.26], [1.457, 3.693, 2.203], [2.448, 6.554, 2.904], [6.517, 3.764, 8.839], [1.63, 1.742, 8.165], [3.395, 7.179, 8.227], [9.093, 6.782, 9.648]]}}, "structure_relaxed_by_dft": {"cubic_cell_side_angstrom": 9.952, "positions_angstrom": {"Al": [[4.079, 8.522, 0.886], [2.381, 0.769, 2.44], [6.98, 8.974, 9.671], [9.547, 3.813, 9.484]], "Mg": [[4.297, 0.144, 8.175], [5.024, 5.694, 3.733], [8.333, 1.072, 8.362], [1.509, 5.172, 7.964], [1.473, 6.462, 5.423], [4.413, 4.853, 0.209], [0.462, 8.614, 7.225], [8.015, 1.167, 2.266], [6.758, 8.98, 6.584], [5.327, 0.853, 3.929], [8.958, 4.71, 2.745], [0.261, 9.568, 0.328], [7.228, 3.678, 5.542], [4.078, 7.96, 5.652], [6.61, 6.395, 1.237], [0.139, 8.978, 3.772], [6.462, 6.222, 7.766], [0.695, 3.294, 5.474], [4.133, 1.91, 0.71]], "O": [[3.022, 0.907, 4.108], [7.989, 2.999, 9.166], [8.246, 0.151, 0.304], [6.172, 7.047, 3.05], [1.258, 9.357, 5.42], [3.723, 0.144, 1.49], [9.02, 0.77, 3.987], [5.748, 8.111, 0.589], [0.519, 0.591, 8.494], [6.54, 4.195, 7.298], [8.456, 0.048, 6.585], [1.022, 7.06, 3.453], [7.114, 7.037, 6.182], [4.781, 7.213, 7.366], [3.681, 9.794, 6.379], [5.682, 8.881, 4.862], [3.151, 5.784, 9.004], [2.387, 2.438, 1.757], [3.451, 8.526, 9.173], [3.369, 6.589, 4.311], [1.854, 1.761, 6.477], [6.688, 9.747, 2.729], [0.625, 3.571, 3.562], [9.575, 5.434, 8.817], [0.967, 3.179, 8.559], [1.6, 4.75, 6.163], [6.273, 9.894, 8.324], [6.744, 1.557, 5.168], [7.76, 7.515, 8.928], [5.369, 4.804, 1.924], [5.236, 3.042, 9.498], [0.298, 7.87, 9.38], [8.255, 8.038, 4.13], [2.204, 7.372, 7.129], [3.046, 1.481, 8.884], [3.285, 7.319, 1.794], [9.718, 7.149, 6.085], [6.332, 5.289, 9.517], [8.91, 2.584, 6.02], [8.603, 6.303, 1.175], [5.793, 4.027, 4.261], [5.203, 2.163, 2.415], [0.916, 9.869, 2.124], [0.213, 3.894, 1.151], [8.385, 5.304, 4.578], [2.415, 5.02, 2.252], [7.602, 3.228, 2.413]], "Si": [[8.324, 1.195, 5.381], [6.022, 3.503, 2.733], [2.435, 0.477, 5.576], [6.705, 8.429, 3.632], [8.403, 6.767, 5.261], [1.451, 3.686, 2.21], [2.437, 6.56, 2.9], [6.528, 3.783, 8.854], [1.639, 1.745, 8.157], [3.39, 7.196, 8.22], [9.085, 6.786, 9.636]]}}, "run_times": ["a learned potential's quench at 7 K/ps in LAMMPS, 4 melts to a run, 4 runs (398 to 403 atoms): 3,314 to 5,033 s each on 4 vCPUs (AMD EPYC, Intel Xeon).", "a learned potential's quench of 6 small cells in LAMMPS (81 atoms): 218 s on 4 vCPUs (AMD EPYC).", "r²SCAN relaxation, 6 runs (79 to 81 atoms): 14 to 53 s each on 16 vCPUs (AMD EPYC, Intel Xeon).", "r²SCAN single point, 6 runs (79 to 81 atoms): 5 to 16 s each on 16 vCPUs (AMD EPYC, Intel Xeon).", "HSE06 single point, 6 runs (79 to 81 atoms): 11 to 43 s each on 16 vCPUs (AMD EPYC, Intel Xeon)."]}